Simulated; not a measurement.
{"series": "Adsorption of HfCl4 on amorphous HfO₂", "what_changes": "how the surface is ended", "about": "These values are gathered from the members' own records, and the series may have further members that aren't given here. A pair of members is compared in the methods that have both. The methods disagree on it if two put it in opposite orders, each by more than any stated margin, and it's otherwise too close to tell if one is within that margin. Signs are counted likewise. A percentage is null where the mean size is within the margin. Agreement between methods doesn't show that they're right.", "quantities": [{"quantity": "adsorption energy, in eV", "methods_and_checks": ["Plane-wave PAW DFT, with one adsorbate in a periodic slab's cell. A learned potential proposed the poses, r²SCAN+rVV10 relaxed the best, and the other functionals took its lowest structure, which they relaxed again on metals and left as it was elsewhere, so another form may be lower in them. Each value is for the lowest structure found in which the adsorbate stays whole, counted from the clean slab and the free adsorbate, and is negative for binding. A member that reacted in every start, or in effect in its lowest structure, is missing. Reactions weren't searched for and no barrier was calculated, so a member with no remark on a lower product may be only metastable too. Members can also differ in their cell, as each one's coverage shows, and unlike surfaces in their slab's thickness and in how fully they're ended."], "members": [{"member": "bare amorphous HfO₂", "note": "0.8 per nm²; Hf bonded to the surface's O at 2.04 Å, with 1 Hf–Cl bond much stretched; the search also met a lower product of a reaction, at -3.98 eV in r²SCAN+rVV10; its class is unchecked against measurements; its own record has a doubt", "r²SCAN+rVV10": -3.71, "rev-vdW-DF2": -3.18, "RPBE-D3": -2.88, "HSE06-D3": -3.98, "ωB97M-V": -3.96}, {"member": "amorphous HfO₂ with 6.7 F per nm²", "note": "0.8 per nm²; Hf bonded to the surface's F at 2.06 Å, with 1 Hf–F bond of the slab opened, reaching below the outermost atoms; counted from a metastable form of the clean slab; its class is unchecked against measurements", "r²SCAN+rVV10": -2.31, "rev-vdW-DF2": -1.75, "RPBE-D3": -1.37, "HSE06-D3": -2.36, "ωB97M-V": -2.4}, {"member": "amorphous HfO₂ with 6.7 OH per nm²", "note": "0.8 per nm²; Hf bonded to the surface's O at 2.13 Å, hydrogen-bonded, reaching below the outermost atoms; its class is unchecked against measurements", "r²SCAN+rVV10": -2.85, "rev-vdW-DF2": -2.36, "RPBE-D3": -2.17, "HSE06-D3": -3.03, "ωB97M-V": -3.01}], "agreement": {"margin": 0.05, "all methods": {"on_each_member's_sign": {"agree": 3, "disagree": 0}, "on_each_pair's_order": {"agree": 3, "disagree": 0}}, "rev-vdW-DF2 against r²SCAN+rVV10": {"on_each_member's_sign": {"agree": 3, "disagree": 0}, "on_each_pair's_order": {"agree": 3, "disagree": 0}, "mean_difference": 0.527, "mean_absolute_difference_as_percent_of_the_mean_size": 17.8, "mean_absolute_difference_in_changes_between_members_as_percent_of_their_mean_size": 5.0}, "RPBE-D3 against r²SCAN+rVV10": {"on_each_member's_sign": {"agree": 3, "disagree": 0}, "on_each_pair's_order": {"agree": 3, "disagree": 0}, "mean_difference": 0.817, "mean_absolute_difference_as_percent_of_the_mean_size": 27.6, "mean_absolute_difference_in_changes_between_members_as_percent_of_their_mean_size": 18.6}, "HSE06-D3 against r²SCAN+rVV10": {"on_each_member's_sign": {"agree": 3, "disagree": 0}, "on_each_pair's_order": {"agree": 3, "disagree": 0}, "mean_difference": -0.167, "mean_absolute_difference_as_percent_of_the_mean_size": 5.6, "mean_absolute_difference_in_changes_between_members_as_percent_of_their_mean_size": 15.7}, "ωB97M-V against r²SCAN+rVV10": {"on_each_member's_sign": {"agree": 3, "disagree": 0}, "on_each_pair's_order": {"agree": 3, "disagree": 0}, "mean_difference": -0.167, "mean_absolute_difference_as_percent_of_the_mean_size": 5.6, "mean_absolute_difference_in_changes_between_members_as_percent_of_their_mean_size": 11.4}}}]}